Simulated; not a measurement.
{"film": "amorphous In–Ga–Zn oxide (In:Ga:Zn = 4:1:1)", "defect": "one added O", "series": "Added O atoms in amorphous In–Ga–Zn oxide (In:Ga:Zn = 4:1:1), from site to site", "method": "Plane-wave PAW DFT in our DFT code, at the one k-point (¼, ¼, ¼) and at the film's own fixed lattice. r²SCAN found the structures, with the middle of a smooth cutoff at 330 eV in the searches and then at 540 eV. HSE06, DD-PBE0 and HISS are single points at those structures, at 510 eV. DD-PBE0 has 1/ε∞ = 0.257 of exact exchange, by the film's calculated ε∞, and HISS is a double range-separated hybrid. An even number of electrons was relaxed without spin, and then tested for a lower magnetic state in r²SCAN, but in the hybrids only at a peroxide's saddles with a narrow gap. \"HSE06, relaxed\" is no single point, but has each structure converged again in HSE06. At each charge DFT relaxed starting structures about the site. Where a first round of those gave a form of the wanted sort, with an even number of electrons, a learned potential proposed more. The lowest form of that sort was taken, which needn't be the lowest in the cell. Where hops were searched, it then settled, step by step, into any lower minimum that it reaches with its charge kept, either over less than 0.2 eV or, if that minimum is no hop away, by a way no higher than its lowest hop. The film wasn't annealed about it. At −2 the added O is an oxide ion like the rest, and is taken to be the one that is left over when all O are matched to the perfect film's sites by the least movement. At 0 two O are bonded, as a peroxide. The first starts lay within about 3.5 Å of the chosen O, and were followed wherever they relaxed to. The charge −1, which has one hole within 4.2 Å of the added O, was searched from their forms. A single hole counts as trapped if two atoms have at least 0.45 of its spin in r²SCAN, by Hirshfeld's moments. r²SCAN tends to spread a hole, and to distort the film too little about it. It may find none where a hybrid would, and the hybrids' single points may bind one too weakly. That, or a missed form, would make the correlation energy U too low. So a hole was also relaxed in HSE06 directly, with the metals pushed back from one O near the defect, and the spin set there. It began from r²SCAN's lowest minimum, or from the form with no hole, and r²SCAN's starts may include its result. In \"HSE06, relaxed\", levels and comparisons between sites take the lower of the two forms, unless that hole went over 4.2 Å away. Where it's over 0.1 eV the lower, those comparisons leave out the other methods' values that involve this charge, as a film's means always do. They leave out those values in every method where HSE06's hole didn't stay at the defect, and r²SCAN's lies over 0.2 eV above one that spread or went elsewhere. A hop moves the defect by over 1.5 Å, or changes which anions are bonded to each other. It keeps its charge all the way, and in r²SCAN has a barrier back of at least 0.15 eV. Ways on which the charge leaves for a band weren't aimed at, and don't count. An oxide ion often moves by pushing on the next, so any O within 3 Å of it may make that move. But where the spare's own place moves no more than 1.5 Å, it's called a rearrangement, and isn't ranked among the ion's hops. A peroxide's paths were searched without spin, so a lower one on which its two holes part would be missed. A hop's barrier is r²SCAN's highest saddle over the start, with no zero-point energy or correction for images. Where it has several, those within 0.1 eV of that one were tested too, and some lower ones, as where its prefactor is large. So was every saddle at which a peroxide's bond is over 1.6 Å long, or shared with a third O, as the hybrids raise those. Its rate adds the waiting time over any of them that lengthens the wait by a quarter or more in some method. An untested one may still be the slowest. A rate is along that one way, and counts no time in any minimum but the start. A hop's end may fall further. A single hop may be undone, so these aren't the activation energies of diffusion. Climbing-image nudged elastic bands (NEBs) ran towards the likeliest neighbouring minima. A saddle was sought at each hump, and any that converged was relaxed down both sides, until saddles, or NEBs with no hump, joined the two ends, or a few rounds had run. The lowest hops found are given, with each sort of end in turn. Rates are from harmonic transition-state theory with quantum modes and no thermal expansion, times Skodje and Truhlar's tunnelling factor for a parabolic barrier. A prefactor is one saddle's rate divided by exp(−barrier/kT), so it includes the zero-point energy, which the barrier leaves out. Every method's rate has r²SCAN's prefactor, in which any other mode within 15 cm⁻¹ of zero counts as 15. The modes are the whole cell's, at the lower cutoff. Structures and charges are r²SCAN's. A way that was still unjoined after a few rounds of NEBs was dropped, unless those put it under every joined hop, in which case more were run. In, Ga and Zn count as bonded to O, F or N within 2.65, 2.35 and 2.5 Å, and to Cl within 0.35 more. Two anions are bonded within 2.1 Å, or 2.3 with Cl. A metal's count of O leaves out an added O₂. Its bond to O is broken or made if it passes that length by 0.15 Å on both sides.", "film's_making": "The film is modelled by 7 cubic, periodic and stoichiometric cells of 174 atoms, with no surface and no hydrogen of their own. A learned potential cooled each from a melt, at 10 K/ps from 1,900 to 700 K, at no pressure. 1 more of this film's cells was dropped for beginning to crystallise. r²SCAN relaxed the cells to zero pressure, though a cube keeps a shear stress of about 1 GPa, and aged them: it put a vacancy (neutral, and +2) or a proton at each O, or a hydride beside each metal atom, relaxed, undid that and relaxed again, and kept any form that was over 0.04 eV lower with no O–O or metal–metal bond. A wider search can still find lower ones. A sputtered or ALD film isn't made so, and its structure may differ.", "known_errors": "At 14 sites of seven such defects in two compositions, r²SCAN's search was repeated with about twice the starts and paths. Two, of F and Cl in an O's place, found lower starts and hadn't ended. Of the others' 14 lowest barriers, eight stayed within 0.05 eV, and six fell, by 3 to 23%, so a lower hop is often missed. Converged again in cells four times as large, in r²SCAN at the lower cutoff, 13 barriers moved by 0.06 eV (root mean square; 4% of their mean), and one of them by about 20%. Another, which moves 26 atoms, didn't converge there. At the same structures, 94 r²SCAN barriers, none of them O₂'s, differed in VASP by 0.05 eV (root mean square; 4% of their mean), and the oxide ion's by 9%. Against the RPA at the same structures, 131 barriers of F, Cl, N₂ and the oxide ion differed by 8% in r²SCAN, 4% in HSE06, 5% in DD-PBE0 and 14% in HISS (root mean squares, over their mean of 1.3 eV). But 31 of a peroxide were on average 5% under the RPA's in r²SCAN, and 28% over it in HSE06, 33% in DD-PBE0 and 55% in HISS. These defects' prefactors weren't tested, and nor was the harmonic approximation.", "lab_check": "We know of no measured barrier or rate that is surely this defect's, so these values are unchecked.", "cell": {"atoms": "In48 Ga12 Zn12 O102", "side_Å": 13.05, "film's_density_g/cm³": 6.37}, "site": "cell 4, site 168, an O that was chosen at random, apart from its cell's others", "charges": [{"charge": "−2", "start": {"it_is": "an oxide ion", "its_anions": [{"atom": "O", "its_metals_(and_how_many_O_each_has)": "Ga at 1.91 Å (5 O), In at 2.12 Å (6 O), Ga at 2.24 Å (6 O), In at 2.25 Å (6 O)", "Bader_charge_e": -1.31}]}, "other_charges'_lowest_forms,_with_electrons_at_the_conduction_edge": {"0": {"away_Å": 3.7, "over_this_start,_with_that_move_but_no_barrier_eV": {"r²SCAN": 0.59, "HSE06": 0.82, "DD-PBE0": 1.48, "HISS": 1.68, "HSE06, relaxed": 0.9}}, "−1": {"away_Å": 3.1, "over_this_start,_with_that_move_but_no_barrier_eV": {"r²SCAN": 0.65, "HSE06": 0.95, "DD-PBE0": 1.28, "HISS": 1.34, "HSE06, relaxed": 0.99}}}, "search": "43 relaxations at neighbouring places, 35 NEBs and 30 saddles, some of which may be the same", "hops": [{"hop": "the spare oxide ion moves on", "the_spare's_place_moves,_whichever_O_takes_it,_by_Å": 3.15, "saddles_on_the_way": 3, "film's_change": {"furthest_move": "O by 1.54 Å", "move_over_0.5_Å": "9 O, 3 In and 1 Zn", "bonds_broken": "7 In–O, 2 Ga–O and 4 Zn–O", "bonds_made": "7 In–O and 1 Zn–O"}, "saddle": {"its_unstable_mode_moves_most": "In", "moving_O's_metals": "In at 2.16 Å (5 O), In at 2.17 Å (6 O), In at 2.40 Å (6 O)", "atoms_within_3.5_Å_of_the_moving_O_xyz": "O 0.00 0.00 0.00; In 1.99 -0.12 0.83; In 0.01 -1.02 -1.91; In -2.06 0.98 0.72; Zn -0.76 -0.74 2.42; O 0.88 0.51 2.56; O -2.31 -1.15 1.35; O 1.34 0.53 -2.79; O -1.75 2.61 -0.55; O -1.76 -0.08 -2.67; O 1.93 -1.90 -1.75; O -1.01 -2.81 -1.69; O 2.58 2.25 -0.25; O 2.29 -2.27 1.18; In 1.37 2.46 -2.00; O -1.15 2.59 1.98", "imaginary_wavenumber_cm⁻¹": 36}, "end": {"it_is": "an oxide ion", "its_anions": [{"atom": "O", "its_metals_(and_how_many_O_each_has)": "Zn at 1.83 Å (4 O), In at 2.09 Å (5 O), In at 2.11 Å (6 O)", "Bader_charge_e": -1.26}]}, "end_over_the_start_eV": {"r²SCAN": 0.29, "HSE06": 0.27, "DD-PBE0": 0.26, "HISS": 0.15, "HSE06, relaxed": 0.28}, "barrier_eV": {"r²SCAN": 0.62, "HSE06": 0.73, "DD-PBE0": 0.73, "HISS": 0.87, "HSE06, relaxed": 0.74}, "barrier's_range_across_methods": {"eV": 0.26, "percent_of_their_mean": 35}, "zero-point_change_eV": -0.06, "other_saddles_that_slow_it": [{"over_r²SCAN's_highest_eV": {"r²SCAN": -0.06, "HSE06": -0.12, "DD-PBE0": -0.12, "HISS": -0.22}, "imaginary_wavenumber_cm⁻¹": 66, "zero-point_change_eV": -0.02, "prefactor_THz": {"100 °C": 3.7, "250 °C": 3.5, "400 °C": 3.4}}], "rates": {"100 °C": {"prefactor_THz": 30.0, "log10_of_the_rate_per_second": {"r²SCAN": 4.8, "HSE06": 3.6, "DD-PBE0": 3.5, "HISS": 1.7, "HSE06, relaxed": 3.4}, "range_in_decades": 3.1}, "250 °C": {"prefactor_THz": 24.0, "log10_of_the_rate_per_second": {"r²SCAN": 7.0, "HSE06": 6.2, "DD-PBE0": 6.2, "HISS": 4.9, "HSE06, relaxed": 6.1}, "range_in_decades": 2.0}, "400 °C": {"prefactor_THz": 22.0, "log10_of_the_rate_per_second": {"r²SCAN": 8.2, "HSE06": 7.6, "DD-PBE0": 7.6, "HISS": 6.7, "HSE06, relaxed": 7.6}, "range_in_decades": 1.5}}, "notes": ["Its rates count the other saddle given too, while the barrier and the prefactor beside them are those of r²SCAN's highest alone. A height over it is from single points at both saddles, as the search left them, with spin tested only at a narrow gap. Relaxed HSE06 takes HSE06's.", "Much of the cell rearranges on the way, so its barrier and prefactor may depend strongly on the cell's size."]}, {"hop": "the spare oxide ion moves on", "the_spare's_place_moves,_whichever_O_takes_it,_by_Å": 5.45, "saddles_on_the_way": 4, "film's_change": {"furthest_move": "O by 2.38 Å", "move_over_0.5_Å": "8 O, 4 In and 1 Zn", "bonds_broken": "8 In–O, 2 Ga–O and 3 Zn–O", "bonds_made": "9 In–O and 1 Zn–O"}, "saddle": {"its_unstable_mode_moves_most": "O", "moving_O's_metals": "In at 2.05 Å (5 O), In at 2.13 Å (6 O)", "atoms_within_3.5_Å_of_the_moving_O_xyz": "O 0.00 0.00 0.00; In 1.07 -1.47 0.95; In 0.38 1.13 -1.76; O -0.10 -0.93 2.68; O -2.00 -2.01 0.52; O 0.25 -0.76 -2.79; Ga -1.66 2.37 0.41; O 2.26 1.68 -0.83; In -1.07 -2.19 -1.65; In -0.20 1.11 2.74; O -0.43 2.93 -0.96; O -2.84 1.20 -0.51; O -0.08 2.77 1.57; Zn 3.21 0.08 -0.76; O -2.32 1.16 2.06; O 2.97 -1.64 -0.03; Zn 1.55 3.02 0.39; O 0.85 -2.99 -1.50", "imaginary_wavenumber_cm⁻¹": 96}, "end": {"it_is": "an oxide ion", "its_anions": [{"atom": "O", "its_metals_(and_how_many_O_each_has)": "In at 2.07 Å (5 O), In at 2.20 Å (6 O), In at 2.42 Å (6 O)", "Bader_charge_e": -1.28}]}, "end_over_the_start_eV": {"r²SCAN": 0.38, "HSE06": 0.42, "DD-PBE0": 0.41, "HISS": 0.36}, "barrier_eV": {"r²SCAN": 0.66, "HSE06": 0.79, "DD-PBE0": 0.78, "HISS": 0.8, "HSE06, relaxed": 0.81}, "barrier's_range_across_methods": {"eV": 0.14, "percent_of_their_mean": 19}, "zero-point_change_eV": -0.02, "other_saddles_that_slow_it": [{"over_r²SCAN's_highest_eV": {"r²SCAN": -0.05, "HSE06": -0.06, "DD-PBE0": -0.05, "HISS": 0.08}, "imaginary_wavenumber_cm⁻¹": 36, "zero-point_change_eV": -0.06, "prefactor_THz": {"100 °C": 30.0, "250 °C": 24.0, "400 °C": 22.0}}], "rates": {"100 °C": {"prefactor_THz": 4.0, "log10_of_the_rate_per_second": {"r²SCAN": 3.6, "HSE06": 2.0, "DD-PBE0": 2.0, "HISS": 1.4, "HSE06, relaxed": 1.7}, "range_in_decades": 2.2}, "250 °C": {"prefactor_THz": 3.8, "log10_of_the_rate_per_second": {"r²SCAN": 6.2, "HSE06": 5.0, "DD-PBE0": 5.0, "HISS": 4.6, "HSE06, relaxed": 4.8}, "range_in_decades": 1.6}, "400 °C": {"prefactor_THz": 3.7, "log10_of_the_rate_per_second": {"r²SCAN": 7.6, "HSE06": 6.6, "DD-PBE0": 6.7, "HISS": 6.4, "HSE06, relaxed": 6.5}, "range_in_decades": 1.2}}, "notes": ["At the end, relaxing in HSE06 led to another structure, with a move of 1.2 Å, so that has no value.", "Its rates count the other saddle given too, while the barrier and the prefactor beside them are those of r²SCAN's highest alone. A height over it is from single points at both saddles, as the search left them, with spin tested only at a narrow gap. Relaxed HSE06 takes HSE06's.", "Much of the cell rearranges on the way, so its barrier and prefactor may depend strongly on the cell's size."]}], "barriers_of_the_other_hops_that_were_found,_in_r²SCAN_at_the_lower_cutoff_eV": [1.08, 1.24, 1.39, 1.86, 2.1], "notes": ["While its hops were searched, it settled 0.23 eV under the first search's lowest form, in r²SCAN, and they start from there.", "In r²SCAN, another charge's lowest form lies under the top of every hop that was found, so it may sooner change its charge. Doing so in place may take more."]}, {"charge": "0", "start": {"it_is": "a peroxide ion", "bonds": ["O–O at 1.478 Å"], "its_anions": [{"atom": "O", "its_metals_(and_how_many_O_each_has)": "Zn at 2.01 Å (5 O), In at 2.21 Å (6 O), In at 2.65 Å (6 O)", "Bader_charge_e": -0.71}, {"atom": "O", "its_metals_(and_how_many_O_each_has)": "In at 2.20 Å (6 O), In at 2.26 Å (6 O)", "Bader_charge_e": -0.68}]}, "other_charges'_lowest_forms,_with_electrons_at_the_conduction_edge": {"−1": {"away_Å": 1.1, "over_this_start,_with_that_move_but_no_barrier_eV": {"r²SCAN": 0.07, "HSE06": 0.13, "DD-PBE0": -0.21, "HISS": -0.34, "HSE06, relaxed": 0.09}}, "−2": {"away_Å": 3.7, "over_this_start,_with_that_move_but_no_barrier_eV": {"r²SCAN": -0.59, "HSE06": -0.82, "DD-PBE0": -1.48, "HISS": -1.68, "HSE06, relaxed": -0.9}}}, "search": "36 relaxations at neighbouring places, 17 NEBs and 23 saddles, some of which may be the same", "hops": [{"hop": "the O–O bond passes to another pair of O", "saddles_on_the_way": 2, "film's_change": {"furthest_move": "O by 2.19 Å", "move_over_0.5_Å": "2 O and 1 In", "bonds_broken": "4 In–O", "bonds_made": "4 In–O"}, "saddle": {"its_unstable_mode_moves_most": "O", "bonds": ["O–O at 1.985 Å", "O–O at 2.059 Å"], "its_anions": [{"atom": "O", "its_metals_(and_how_many_O_each_has)": "Zn at 1.92 Å (4 O), Zn at 2.02 Å (5 O), In at 2.19 Å (6 O)", "Bader_charge_e": -1.02}, {"atom": "O", "its_metals_(and_how_many_O_each_has)": "Zn at 2.18 Å (5 O), In at 2.25 Å (5 O), In at 2.37 Å (6 O), In at 2.55 Å (6 O)", "Bader_charge_e": -1.03}, {"atom": "O", "its_metals_(and_how_many_O_each_has)": "In at 2.14 Å (6 O), In at 2.31 Å (6 O)", "Bader_charge_e": -0.71}], "moving_O's_metals": "In at 2.14 Å (6 O), In at 2.31 Å (6 O)", "atoms_within_3.5_Å_of_the_moving_O_xyz": "O 0.00 0.00 0.00; O 1.60 1.12 -0.36; O -1.43 -1.47 0.20; In 1.01 -1.63 0.95; In 0.16 1.13 -2.01; O -0.18 -0.99 2.60; In -0.23 1.08 2.65; O 0.17 -0.80 -2.85; Ga -1.72 2.42 0.33; O -0.50 2.89 -1.08; O -0.15 2.78 1.50; Zn 3.04 -0.01 -0.89; O -2.88 1.21 -0.59; O -2.33 1.21 1.97; In -1.16 -2.40 -1.97; O 2.85 -1.75 -0.11; Zn 1.43 3.01 0.34; In -3.26 -0.31 0.78", "imaginary_wavenumber_cm⁻¹": 299}, "end": {"it_is": "a peroxide ion", "bonds": ["O–O at 1.511 Å"], "its_anions": [{"atom": "O", "its_metals_(and_how_many_O_each_has)": "In at 2.21 Å (6 O), In at 2.34 Å (6 O)", "Bader_charge_e": -0.71}, {"atom": "O", "its_metals_(and_how_many_O_each_has)": "Zn at 1.97 Å (4 O), Zn at 2.08 Å (5 O), In at 2.34 Å (6 O)", "Bader_charge_e": -0.74}]}, "end_over_the_start_eV": {"r²SCAN": 0.31, "HSE06": 0.42, "DD-PBE0": 0.42, "HISS": 0.52, "HSE06, relaxed": 0.4}, "barrier_eV": {"r²SCAN": 0.98, "HSE06": 1.52, "DD-PBE0": 1.56, "HISS": 1.95, "HSE06, relaxed": 1.52}, "barrier's_range_across_methods": {"eV": 0.97, "percent_of_their_mean": 65}, "zero-point_change_eV": -0.07, "rates": {"100 °C": {"prefactor_THz": 110.0, "log10_of_the_rate_per_second": {"r²SCAN": 0.8, "HSE06": -6.5, "DD-PBE0": -7.0, "HISS": -12.4, "HSE06, relaxed": -6.5}, "range_in_decades": 13.1}, "250 °C": {"prefactor_THz": 79.0, "log10_of_the_rate_per_second": {"r²SCAN": 4.4, "HSE06": -0.8, "DD-PBE0": -1.1, "HISS": -4.9, "HSE06, relaxed": -0.7}, "range_in_decades": 9.4}, "400 °C": {"prefactor_THz": 70.0, "log10_of_the_rate_per_second": {"r²SCAN": 6.5, "HSE06": 2.4, "DD-PBE0": 2.2, "HISS": -0.8, "HSE06, relaxed": 2.5}, "range_in_decades": 7.3}}}], "barriers_of_the_other_hops_that_were_found,_in_r²SCAN_at_the_lower_cutoff_eV": [1.39, 1.61, 1.64, 1.75, 2.05], "notes": ["In r²SCAN, HSE06, DD-PBE0, HISS and relaxed HSE06, another charge's lowest form lies under the top of every hop that was found, so it may sooner change its charge in a film that has free electrons. Doing so in place may take more."]}], "note_on_the_runs": "A run of rough relaxations has up to four, with the time of all and the steps of the longest.", "run_times": ["rough r²SCAN relaxations of a search, in our DFT code, 21 runs (175 atoms): 393 to 3,094 s each on 4 vCPUs (AMD EPYC, Intel Xeon).", "rough r²SCAN bands, with their saddles and descents, in our DFT code, 52 runs (175 atoms): 175 to 5,277 s each on 4 vCPUs (AMD EPYC, Intel Xeon).", "r²SCAN saddle search and single point, in our DFT code, 3 runs (175 atoms): 436 to 584 s each on 8 vCPUs (AMD EPYC, Intel Xeon).", "single points in HSE06, DD-PBE0, HISS, with the search for lower states, in our DFT code, 6 runs (175 atoms): 996 to 3,235 s each on 16 vCPUs (Intel Xeon).", "HSE06 saddle search and single point, in our DFT code, 3 runs (175 atoms): 907 to 1,130 s each on 16 vCPUs (AMD EPYC, Intel Xeon).", "r²SCAN relaxation and single point, in our DFT code, 3 runs (175 atoms): 188 to 523 s each on 8 vCPUs (AMD EPYC, Intel Xeon).", "HSE06 relaxation and single point, in our DFT code, 3 runs (175 atoms): 611 to 1,999 s each on 16 vCPUs (Intel Xeon).", "the whole cell's rough r²SCAN force constants, by finite differences, in our DFT code, 4 runs (175 atoms): 12,282 to 18,675 s each on 4 vCPUs (AMD EPYC, Intel Xeon).", "the whole cell's rough r²SCAN force constants, by finite differences, in our DFT code, 2 runs (175 atoms): 218 to 222 s each on one H100.", "single points in r²SCAN, HSE06, DD-PBE0, HISS, with the search for lower states, in our DFT code, 3 runs (175 atoms): 41 to 62 s each on one H100."]}